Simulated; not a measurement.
{"formula": "Fr2SnCl6", "space_group": "Fm-3m", "property": "orbital make-up of the electronic states", "method": {"name": "r²SCAN+rVV10, with Löwdin's projections of the states", "program": "our DFT code", "known_error": "In our tests on 61 crystals, our DFT code and VASP agreed within 0.05 eV on a centre and 1 point on a share nine times in ten, but another choice of orbitals often changes a share by 10 to 60% of itself, and typically moves a centre by 0.1 eV, or by 0.3 for an early metal's d and 0.7 for a metal's p."}, "notes": ["Our DFT code projects the states on free atoms' orbitals, made orthogonal by Löwdin's method, and our own script averages over energy, so counts and shares are approximate.", "A shell's centre is the mean energy of the middle 80% of its filled states, over all its element's atoms, and its marks are the means around their 10% and 90% points. Its count includes its share of the bonds, so a formally empty shell has one too.", "Energies are from the valence-band top, and states are counted down to −17 eV. A shell may have gaps between its marks, so its centre is a mean and needn't be a level. Weight in a distant band can pull a mark far out, and the centre too.", "The shares of the highest filled and the lowest empty state are means over any states that are degenerate with them. Those within 0.3 eV can differ, since a flatter band nearby can outweigh that state.", "The rest of the states lies in shells that aren't named, such as most elements' outer s, or in no orbital, as between the atoms. Most metals' empty p shells aren't projected on, so their neighbours' counts and shares take in part of that weight.", "These states are calculated without spin–orbit coupling, which would split Sn 5p.", "The remaining notes are on the crystal's structure and ground state.", "Nearly all the compounds of Fr from which the hull is built are copies of like elements' compounds, so a missing competing phase is likelier than usual.", "The gap of a halide in r²SCAN+rVV10 is typically 25 to 35% too narrow, by our tests."], "structure": {"cell": {"a": 10.436}, "sites": [["Fr", "8c", 0.25, 0.25, 0.25], ["Sn", "4a", 0, 0, 0], ["Cl", "24e", 0.2352, 0, 0]], "relaxed_in": "r²SCAN+rVV10", "starting_structure": "a guess, made by putting other elements into another crystal's structure, with its cell estimated from like compounds, by learned potentials and a fit to DFT's volumes"}, "values": {"filled_shells": {"Sn 5s": {"electrons_per_atom": 1.1, "centre_eV": -7.39, "lower_mark_eV": -14.3, "upper_mark_eV": -5.8}, "Sn 5p": {"electrons_per_atom": 1.8, "centre_eV": null, "lower_mark_eV": null, "upper_mark_eV": -2.7}, "Cl 3p": {"electrons_per_atom": 5.5, "centre_eV": -1.05, "lower_mark_eV": -3.3, "upper_mark_eV": -0.2}}, "shares_within_0.3_eV_of_the_valence_band_top_percent": {"Cl 3p": 98, "the rest": 1}, "shares_within_0.3_eV_of_the_conduction_band_bottom_percent": {"Cl 3p": 47, "Sn 5s": 40, "the rest": 13}, "shares_of_the_highest_filled_state_percent": {"Cl 3p": 100}, "shares_of_the_lowest_empty_state_percent": {"Cl 3p": 45, "Sn 5s": 39, "the rest": 16}}, "ground_state": {"method": "r²SCAN+rVV10", "program": "our DFT code", "energy_above_hull_meV_per_atom": 0, "magnetic_order": "none"}, "notes_on_the_results": {"notes": ["Part of Sn 5p lies far down, among the s bands, which pull its lower mark down to −13.6 eV, and can pull its centre too, which comes out at −6.53 eV, so neither is given as a value."]}, "run_times": {"this_property": ["Our DFT code, r²SCAN+rVV10 single point with density of states (9 atoms, 4×4×4 k-mesh, 9×9×9 k-mesh for the density of states): 7 s on 16 vCPUs (AMD EPYC)."]}}